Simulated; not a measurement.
{"formula": "TlCmS2", "space_group": "R-3m", "property": "magnetic ordering temperature, exchange couplings and magnons", "method": {"name": "r²SCAN+rVV10 fit to collinear orders' energies, with a classical Monte Carlo", "program": "The DFT code and UppASD 6.0.2", "known_error": "Our tests had too few crystals with such spins to give its error."}, "notes": ["These values belong to the calculated collinear order, which may well not be the real one, and another order would have others.", "The couplings are from the energies of collinear orders, with the relaxed crystal held. 14 runs were made, in cells of up to 16 atoms. The k-meshes have 24 to 49 points.", "The Curie–Weiss temperature is much rougher than an ordering temperature, and can have the wrong sign where couplings compete.", "With the same couplings, quantum spins S would have mean-field and Curie–Weiss temperatures (S + 1)/S times as large as these classical ones.", "The remaining notes are on the crystal's structure and ground state.", "Nearly all the compounds of Cm from which the hull is built are copies of like elements' compounds, so a missing competing phase is likelier than usual.", "A non-collinear magnetic order, of which none was calculated, may be lower.", "The gap in r²SCAN+rVV10 is typically 20 to 30% too narrow, by our tests.", "With spin–orbit coupling a gap in r²SCAN+rVV10 is usually too narrow, so it needn't be nearer the real one than the gap without.", "r²SCAN+rVV10 can choose the wrong magnetic order, or give one to a crystal that really has none."], "caution": "Some of these results are doubtful; see the notes after them.", "structure": {"cell": {"a": 4.078, "c": 22.317}, "sites": [["Tl", "3a", 0, 0, 0], ["Cm", "3b", 0, 0, 0.5], ["S", "6c", 0, 0, 0.2345]], "relaxed_in": "r²SCAN+rVV10", "starting_structure": "a guess, made by putting other elements into another crystal's structure, with its cell estimated from like compounds, by learned potentials and a fit to DFT's volumes"}, "values": {"neel_temperature_K": null}, "ground_state": {"method": "r²SCAN+rVV10", "program": "dft", "energy_above_hull_meV_per_atom": 0, "magnetic_order": "antiferromagnetic"}, "notes_on_the_results": {"notes": ["Because of the f moments of Cm, none of the figures below is given as a value.", "They are fitted to E = −Σ J e·e over pairs of unit vectors, so a positive J favours parallel spins. There are 4 couplings, out to 8.2 Å, which take in those of longer bonds. The fit misses the energies by 0.06 meV per spin, where those energies span 13 meV per spin. The spins are Cm 7.0 μB, by the orders' net moments. Spin–orbit coupling is left out, and the functional describes the f moments of Cm badly, so what follows may be far from the truth. One of the orders lies 0.40 meV per spin below the calculated order.", "The chief couplings in meV, each with the first atom's number of such neighbours and how their spins lie: Cm–Cm −3.10 (6 at 4.08 Å, 67% opposed), −0.10 (6 at 7.06 Å, 67% opposed), −0.04 (6 at 7.80 Å, 33% opposed), −0.14 (6 at 8.16 Å, parallel).", "All of one atom's couplings add up to: Cm +5.47 meV. In such a sum each counts as positive where it favours this order. In the model, parallel spins lie 13 meV per spin above this order, with the structure held.", "Cooled in UppASD, the model ends in a spiral or canted state, 1.8 meV per spin below this order. That gain is 40.1% of the cooled state's energy. In that state the Cm–Cm pairs at 4.08 Å that are parallel in this order have a mean cosine of −0.50, and the Cm–Cm pairs at 4.08 Å that are opposed in this order have a mean cosine of −0.50.", "In a classical Monte Carlo (UppASD) the cooled state orders at 11 K, against 35 K in mean field. That state isn't the collinear order that was calculated. In one direction its order has next to no stiffness, since its layers or chains are hardly coupled or since couplings cancel, and a lone layer or chain of such spins never quite orders. So the Monte Carlo's figure is only an estimate: the temperature at which the order spreads across the finite sample that was simulated, or across one of its layers. Whether and where the real crystal orders would depend on its anisotropy and on quantum fluctuations, which are left out. The Curie–Weiss temperature is −78 K for these classical spins.", "The remaining notes are on the crystal's structure and ground state.", "In rougher runs, whose k-points may differ, another magnetic order lies only 0.8 meV per Cm above the one that is given, and has a gap in r²SCAN+rVV10 that is about 0.4 eV wider."]}, "run_times": {"this_property": ["r²SCAN+rVV10 single point, 14 runs (spin-polarised): from 14 s (8 atoms, 48 k-points) to 48 s (16 atoms, 24 k-points) on 4 vCPUs (AMD EPYC), summing to 6.5 min.", "UppASD, classical Heisenberg Monte Carlo temperature scan with the model's ground state (2 spins and 24 couplings per cell, supercells of some thousands of spins): 32 s on 16 vCPUs (Intel Xeon).", "Together these used 34 vCPU-minutes."]}}